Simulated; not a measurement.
{"material": "I4/mmm Rb₂CaH₄(001) on P-4m2 InGaSb₂(001) [zincblende (100)]", "family": "junctions of semiconductors and insulators", "design": {"substrate": "InGaSb2", "film": "Rb2CaH4", "fit": 1}, "method": "One abrupt interface between two stoichiometric slabs in vacuum, at 0 K, with the film strained to the substrate. Indices are on the axes of each space group's standard setting. Each crystal was relaxed beforehand in r²SCAN+rVV10 in VASP. The learned potential PET-MAD ranked its faces and endings, and with D3 chose the arrangement, and but for magnetic metals and some other magnets set the film's thinning and inner displacements and each slab's far face, which DFT holds as they are. r²SCAN+rVV10 in our DFT code (PAW, 480 eV, dipole correction) relaxed up to 6 Å on each side of the interface, and the same atoms of each slab alone, for up to three pairs of endings. The values are those of the pair with the highest work of separation less the cost of its two cuts, which is the potential's less what the bare slabs gain in DFT. Band edges are those of the unstrained bulk crystals in HSE06, plus any spin–orbit shift from r²SCAN in VASP, lined up by the atoms' potentials in each slab's middle, and followed to the interface along any field there.", "check_against_measurements": {"summary": "The valence offsets were compared with published measurements on 103 pairs, whatever face was measured, and the conduction offsets on 40, many of them derived from measured gaps. They were 0.91 and 0.93 eV off (root mean square). Half of the valence offsets were within 0.38 eV, but 19 missed by over 1 eV, and the worst by 3.9 eV. Sorted afterwards, those with a face that is said to be made neutral by a partly filled plane, or with a warning of a field, did no better than predicting no change, and those with a gap of over 6 eV were about 1.2 eV off. The work and the dipole are unchecked. About a fifth of the library was added after this comparison: most of its magnets, ordered alloys and semimetals, every crystal of over 24 atoms, and those with Pr, Nd or a noble gas.", "properties": {"valence offset": {"bar": "missed, with a mean error in a change of 0.92 eV, against a bar of 0.35 and 1.76 for predicting no change", "least_change_taken_as_resolved": "0.95 eV"}, "conduction offset": {"bar": "missed, with a mean error in a change of 0.70 eV, against a bar of 0.35 and 1.42 for predicting no change", "least_change_taken_as_resolved": "0.95 eV"}}}, "warnings": ["Under this face, InGaSb₂'s ordered cell has planes with unlike shares of In and Ga, where a random alloy's are alike. So its bare levels and the values belong to this ordering and ending, and needn't be the alloy's.", "InGaSb₂ is a small ordered cell, which stands for a crystal whose mixed atoms are usually disordered. Its gap and band edges may differ from a random one's by a few tenths of an eV.", "Nothing tests how far the two crystals would react in time, or whether this interface could be grown. Other faces, endings or oxygen contents can give very different values."], "caution": "Some of these results are doubtful; see the notes after them.", "substrate": {"formula": "InGaSb2", "space_group": "P-4m2", "lattice_lengths_A": [4.445, 4.445, 6.388], "face": "(001)", "cells_in_the_ending": 2, "outer_planes_before_relaxing": "Ga, Sb₂ at 1.5 Å", "on_the_relaxed_bare_face": "each element's outermost atom lies at a depth of 0.0 Å for Sb, 0.0 Å for Ga and 1.8 Å for In", "hse06_gap_eV": 0.11, "r2scan_rvv10_gap_without_spin_orbit_coupling_eV": 0.06, "spin_orbit_coupling_included": true, "bare_ionisation_energy_eV": 4.36, "bare_electron_affinity_eV": 4.25}, "film": {"formula": "Rb2CaH4", "space_group": "I4/mmm", "lattice_lengths_A": [4.459, 4.459, 14.713], "face": "(001)", "cells_in_the_ending": 1, "outer_planes_before_relaxing": "RbH, CaH₂ at 2.3 Å", "on_the_relaxed_bare_face": "each element's outermost atom lies at a depth of 0.0 Å for H, 0.1 Å for Rb and 2.3 Å for Ca", "note": "The lattice lengths are the unstrained crystal's, and the bare levels the strained film's.", "hse06_gap_eV": 4.43, "r2scan_rvv10_gap_without_spin_orbit_coupling_eV": 3.72, "spin_orbit_coupling_included": true, "bare_ionisation_energy_eV": 4.6, "bare_electron_affinity_eV": 0.18}, "fit": "2 cells of Rb₂CaH₄(001) on 2 of InGaSb₂(001), with [110] along [110], in 39.5 Å² and 74 atoms; the film is strained by −0.3% and −0.3% in the plane and +0.2% along its normal", "values": {"valence_offset_eV": -2.87, "conduction_offset_eV": 1.44, "work_of_separation_J_per_m2": 0.51, "shortest_distance_across_A": 1.79, "interface_dipole_eV": -2.63, "alignment": "straddling (type I), with the lower conduction edge in InGaSb₂ and the higher valence edge in InGaSb₂"}, "standard_errors": {}, "definitions": {"valence_offset_eV": "The film's valence edge less the substrate's.", "conduction_offset_eV": "The film's conduction edge less the substrate's.", "work_of_separation_J_per_m2": "The energy to part the interface into two relaxed slabs, with the film still strained.", "shortest_distance_across_A": "The shortest distance between an atom of the substrate and one of the film.", "interface_dipole_eV": "How far joining raises the film's levels against the substrate's, from where a common vacuum level puts them."}, "search": ["the learned potential PET-MAD, with D3's dispersion, relaxed 32 placings of 2 pairs of endings, and has a work of separation of 0.60 J/m² for this one", "InGaSb₂(001) is made neutral by a partly filled outer plane, and ends, before relaxing and in 2 cells of its face, in Ga, Sb₂ at 1.5 Å", "Rb₂CaH₄ ends, before relaxing and in one cell of its face, in RbH, CaH₂ at 2.3 Å", "InGaSb₂'s indices are on its ordered cell's axes, and its (001) is the (100) face of its parent zincblende"], "other_endings": ["in the same DFT with InGaSb₂ ending in In, Sb₂ at 1.7 Å, which ranks 0.04 J/m² behind: valence offset −2.78 eV, conduction offset +1.53 eV, dipole −2.28 eV and work of separation 0.51 J/m², with a bare ionisation energy of 4.11 eV for InGaSb₂ and H–In nearest across (its joined cell's furthest atom, of In, moved 0.86 Å; less sure, for a rearranged bare slab)"], "bonding": "shortest distance across 1.79 Å (H–Ga, the film's atom first); contacts within 1.17 times their covalent radii and 0.7 Å of both atoms' shortest: H–Ga 2.5 per nm² at 1.79 Å, Rb–Sb 10.1 per nm² at 3.69–3.70 Å", "structure": {"cell_A": [[4.445, 4.445, 0.0], [-4.445, 4.445, 0.0], [0.0, 0.0, 60.48]], "symbols": "Ga Sb Sb In In Sb Sb Ga Ga Sb Sb In In Sb Sb Ga Ga Sb Sb In In Sb Sb Ga Ga Sb Sb In In Sb Sb Ga H Rb Ca H H Rb H H Rb Ca H H Rb H H Rb Ca H H Rb H H Rb Ca H H Rb H H Rb Ca H H Rb H H Rb Ca H H Rb H", "substrate_atoms": 32, "positions_from_the_learned_potential_A": [[2.22, 2.22, 7.73], [2.22, 4.73, 7.74], [-2.22, 4.17, 7.74], [0.0, 0.0, 9.52], [-0.0, 4.45, 9.53], [-0.0, 6.67, 11.26], [0.01, 2.23, 11.26], [2.22, 2.22, 12.73], [-2.22, 2.22, 12.73], [2.22, 4.44, 14.21], [-2.22, 4.44, 14.21], [0.0, 0.0, 15.92], [0.0, 4.44, 15.92], [0.0, 6.67, 17.63], [0.0, 2.22, 17.63], [2.22, 2.22, 19.11], [-2.22, 2.22, 19.11], [2.22, 4.44, 20.6], [-2.22, 4.44, 20.6], [0.0, 0.0, 22.31], [0.0, 4.44, 22.31], [0.0, 6.67, 24.02], [0.0, 2.22, 24.02], [2.22, 2.22, 25.5], [-2.22, 2.22, 25.5], [2.22, 4.45, 26.97], [-2.22, 4.44, 26.97], [0.0, 8.88, 28.69], [0.0, 4.44, 28.7], [-0.25, 6.66, 30.44], [0.25, 2.21, 30.44], [2.22, 6.66, 31.21], [-2.22, 6.65, 52.75], [-0.0, 4.43, 52.65], [-2.22, 6.66, 50.46], [2.22, 4.44, 50.44], [-0.0, 2.21, 50.44], [-0.0, 4.43, 48.28], [-2.23, 6.65, 48.15], [-0.0, 4.43, 45.39], [-2.23, 6.65, 45.27], [-0.0, 4.43, 43.09], [-0.0, 2.21, 43.09], [2.22, 4.43, 43.09], [-2.23, 6.65, 40.9], [-0.0, 4.43, 40.78], [-2.23, 6.65, 38.02], [-0.0, 4.43, 37.9], [-2.23, 6.65, 35.71], [-2.23, 4.4, 35.7], [0.02, 6.65, 35.72], [-0.0, 4.44, 33.41], [-2.21, 6.64, 33.56], [2.22, 6.65, 52.75], [-0.0, 8.87, 52.65], [2.22, 6.66, 50.46], [-2.23, 4.44, 50.44], [-0.0, 6.66, 50.44], [-0.0, 8.88, 48.28], [2.22, 6.65, 48.15], [-0.0, 8.88, 45.39], [2.22, 6.65, 45.27], [-0.0, 8.88, 43.09], [-0.0, 6.65, 43.09], [-2.23, 4.43, 43.09], [2.22, 6.65, 40.9], [-0.0, 8.88, 40.78], [2.22, 6.65, 38.02], [-0.0, 8.88, 37.9], [2.22, 6.65, 35.8], [2.22, 4.46, 35.69], [-0.04, 2.21, 35.71], [-0.0, 8.87, 33.42], [2.22, 6.65, 32.94]], "relaxed_positions_A": [[2.22, 2.22, 7.73], [2.22, 4.73, 7.74], [-2.22, 4.17, 7.74], [0.0, 0.0, 9.52], [0.0, 4.45, 9.53], [-0.0, 6.67, 11.26], [0.01, 2.23, 11.26], [2.22, 2.22, 12.73], [-2.22, 2.22, 12.73], [2.22, 4.44, 14.21], [-2.22, 4.44, 14.21], [0.0, 0.0, 15.92], [0.0, 4.44, 15.92], [0.0, 6.67, 17.63], [0.0, 2.22, 17.63], [2.22, 2.22, 19.11], [-2.22, 2.22, 19.11], [2.22, 4.44, 20.6], [-2.22, 4.44, 20.6], [0.0, 0.0, 22.31], [0.0, 4.44, 22.31], [0.0, 6.67, 24.02], [0.0, 2.22, 24.02], [2.22, 2.22, 25.5], [-2.22, 2.22, 25.5], [2.22, 4.45, 26.98], [-2.22, 4.44, 26.98], [0.0, 8.88, 28.68], [0.0, 4.44, 28.68], [-0.25, 6.66, 30.45], [0.25, 2.22, 30.46], [2.22, 6.66, 31.19], [-2.22, 6.65, 52.74], [-0.0, 4.43, 52.64], [-2.22, 6.66, 50.45], [2.22, 4.44, 50.43], [-0.0, 2.21, 50.44], [-0.0, 4.43, 48.27], [-2.23, 6.65, 48.15], [-0.0, 4.43, 45.39], [-2.23, 6.65, 45.27], [-0.0, 4.43, 43.08], [-0.0, 2.21, 43.08], [2.22, 4.43, 43.08], [-2.23, 6.65, 40.9], [-0.0, 4.43, 40.77], [-2.23, 6.65, 38.02], [-0.0, 4.43, 37.89], [-2.23, 6.65, 35.72], [-2.23, 4.4, 35.71], [0.02, 6.65, 35.74], [-0.0, 4.44, 33.39], [-2.22, 6.64, 33.58], [2.22, 6.65, 52.74], [-0.0, 8.87, 52.64], [2.22, 6.66, 50.45], [-2.23, 4.44, 50.43], [-0.0, 6.65, 50.44], [-0.0, 8.88, 48.27], [2.22, 6.65, 48.15], [-0.0, 8.88, 45.39], [2.22, 6.65, 45.27], [-0.0, 8.88, 43.08], [-0.0, 6.65, 43.08], [-2.23, 4.43, 43.08], [2.22, 6.65, 40.9], [-0.0, 8.88, 40.77], [2.22, 6.65, 38.02], [-0.0, 8.88, 37.89], [2.22, 6.65, 35.76], [2.22, 4.46, 35.7], [-0.03, 2.21, 35.73], [-0.0, 8.88, 33.39], [2.22, 6.65, 32.97]], "largest_force_eV_per_A": 0.059}, "notes_on_the_results": {"known_limit": "Our DFT code often warns that a k-mesh, which is shifted off Γ, lacks the crystal's symmetry. For 107 bulk crystals with that warning, the HSE06 gaps were within 0.1 eV of VASP's. Its effect on the slabs is untested. ", "warnings": ["InGaSb₂'s bare levels, and so the dipole, are those of its partly filled plane, and may be far from a real surface's. So may the line-up, where the crystals hardly bond.", "r²SCAN inverts InGaSb₂'s bands, at least with spin–orbit coupling, so its shifts are those of its p and s levels at Γ, which were told apart once beforehand. Its edges are less sure for that.", "Alone, the slab of InGaSb₂ has rearranged, moving an atom of Ga by 1.4 Å. Its bare levels are that slab's, and the work is measured against it."]}, "run_times": ["structure search with the learned potential PET-MAD and D3 (74 atoms): 122 s on 16 vCPUs (AMD EPYC).", "r²SCAN+rVV10 potentials and edges of a bulk crystal in our DFT code, 2 runs (4 to 7 atoms): 4 to 9 s each on 16 vCPUs (AMD EPYC).", "HSE06 band edges of a bulk crystal in our DFT code, 2 runs (4 to 7 atoms): 6 to 9 s each on 16 vCPUs (AMD EPYC, Intel Xeon).", "r²SCAN+rVV10 relaxation of a slab in our DFT code, 5 runs (32 to 74 atoms): 54 to 246 s each on 16 vCPUs (Intel Xeon).", "r²SCAN+rVV10 single point of a slab in our DFT code, 5 runs (32 to 74 atoms): 27 to 83 s each on 16 vCPUs (Intel Xeon)."]}